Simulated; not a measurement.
{"material": "P6₃/mmc Ti₂AlC(0001) on P6₃mc BeO(10-10)", "family": "metals on semiconductors and insulators", "design": {"substrate": "BeO", "film": "Ti2AlC", "fit": 1}, "method": "One abrupt interface between two stoichiometric slabs in vacuum, at 0 K, with the film strained to the substrate. Indices are on the axes of each space group's standard setting. Each crystal was relaxed beforehand in r²SCAN+rVV10 in VASP. The learned potential PET-MAD ranked its faces and endings, and with D3 chose the arrangement, and but for magnetic metals and some other magnets set the film's thinning and inner displacements and each slab's far face, which DFT holds as they are. r²SCAN+rVV10 in our DFT code (PAW, 480 eV, dipole correction) relaxed up to 6 Å on each side of the interface, and the same atoms of each slab alone, for up to three pairs of endings. The values are those of the pair with the highest work of separation less the cost of its two cuts, which is the potential's less what the bare slabs gain in DFT. Band edges are those of the unstrained bulk crystals in HSE06, plus any spin–orbit shift from r²SCAN in VASP, lined up by the atoms' potentials in each slab's middle, and followed to the interface along any field there.", "check_against_measurements": {"summary": "The barriers were compared with published measurements on 249 pairs, whatever face was measured and with a pair's two barriers related by its measured gap, and were 0.45 eV off for electrons and 0.53 for holes (root mean square), with the largest misses on wide gaps. Their differences between two substrates under one metal beat predicting none, though for electrons only narrowly without the gaps of over 5 eV, but those between two metals on one substrate didn't: they were 0.44 eV off against 0.38, though 70% of those measured at 0.2 eV or more had the right sign. The works were compared with those of 62 pairs, mostly from liquid drops on ceramics or glass and then raised by 28% (the median by which the solid metals' calculated surface energies exceed their liquids' measured surface tensions), and were 0.76 J/m² too high on average, most of all on nitrides, SiC and diamond, and their differences were worse than predicting none (1.04 against 0.54 J/m²). The dipole is unchecked. Where two metals' barriers were calculated to differ by 0.65 eV or more, the measured difference was typically a third of that, so a ranking of metals is the calculation's, and may not hold in real contacts. The 25 electron barriers that were calculated at 0.6 eV or less, with 1.5 eV or more for holes, were 0.5 eV too low on average. About a fifth of the library was added after this comparison: most of its magnets, ordered alloys and semimetals, every crystal of over 24 atoms, and those with Pr, Nd or a noble gas. Eleven electron barriers with those metals, seven of them Cr's, were then 0.77 eV off, or 0.43 without Cr on BN, which was 2.2 eV too low. Three more were stopped unfinished.", "properties": {"electron barrier": {"bar": "missed, with an error in a change of substrate of 0.63 eV, against a bar of 0.40 and 1.31 for predicting no change", "least_change_taken_as_resolved": "0.65 eV"}, "hole barrier": {"bar": "missed, with an error in a change of substrate of 0.80 eV, against a bar of 0.40 and 1.71 for predicting no change", "least_change_taken_as_resolved": "0.8 eV"}}, "failed": {"a barrier's change between two metals on one substrate": "an error of 0.44 eV, against a bar of 0.40 and 0.38 for predicting no change", "work of separation": "an error in a change of 1.04 J/m², against a bar of 0.45 and 0.54 for predicting no change"}}, "known_limit": "Against measurements of liquid metals on crystals with a gap, this method's works of separation did worse than predicting no change. They are those of ideal, clean faces, and can be many times the measured ones, above all on diamond, SiC and nitrides.", "warnings": ["Nothing tests how far the two crystals would react in time, or whether this interface could be grown. Other faces, endings or oxygen contents can give very different values."], "substrate": {"formula": "BeO", "space_group": "P6_3mc", "lattice_lengths_A": [2.689, 2.689, 4.366], "face": "(10-10)", "cells_in_the_ending": 1, "outer_planes_before_relaxing": "BeO, BeO at 0.8 Å, BeO at 2.3 Å", "on_the_relaxed_bare_face": "each element's outermost atom lies at a depth of 0.0 Å for O and 0.2 Å for Be", "hse06_gap_eV": 9.59, "r2scan_rvv10_gap_without_spin_orbit_coupling_eV": 8.51, "spin_orbit_coupling_included": false, "bare_ionisation_energy_eV": 8.48, "bare_electron_affinity_eV": -1.11}, "film": {"formula": "Ti2AlC", "space_group": "P6_3/mmc", "lattice_lengths_A": [3.052, 3.052, 13.682], "face": "(0001)", "cells_in_the_ending": 1, "outer_planes_before_relaxing": "Ti, C at 1.1 Å, Ti at 2.3 Å", "on_the_relaxed_bare_face": "each element's outermost atom lies at a depth of 0.0 Å for Ti, 1.1 Å for C and 4.6 Å for Al", "note": "The lattice lengths are the unstrained crystal's, and the bare levels the strained film's.", "bare_work_function_eV": 4.8}, "fit": "3 cells of Ti₂AlC(0001) on 2 of BeO(10-10), with [01-10] along [1-21-3], in 23.5 Å² and 80 atoms; the film is strained by +1.7% and −4.6% in the plane and +0.9% along its normal", "values": {"electron_barrier_eV": 4.55, "hole_barrier_eV": 5.05, "work_of_separation_J_per_m2": 1.73, "shortest_distance_across_A": 2.17, "interface_dipole_eV": 1.36}, "standard_errors": {}, "definitions": {"electron_barrier_eV": "The substrate's conduction edge less the Fermi level.", "hole_barrier_eV": "The Fermi level less the substrate's valence edge.", "work_of_separation_J_per_m2": "The energy to part the interface into two relaxed slabs, with the film still strained.", "shortest_distance_across_A": "The shortest distance between an atom of the substrate and one of the film.", "interface_dipole_eV": "How far joining raises the film's levels against the substrate's, from where a common vacuum level puts them."}, "search": ["the learned potential PET-MAD, with D3's dispersion, relaxed 32 placings of 2 pairs of endings, and has a work of separation of 2.38 J/m² for this one", "BeO ends, before relaxing and in one cell of its face, in BeO, BeO at 0.8 Å, BeO at 2.3 Å", "Ti₂AlC ends, before relaxing and in one cell of its face, in Ti, C at 1.1 Å, Ti at 2.3 Å"], "other_endings": ["in the same DFT with Ti₂AlC ending in Al, Ti at 2.3 Å, which ranks 1.05 J/m² behind: electron barrier 4.27 eV, hole barrier 5.33 eV, dipole +1.11 eV and work of separation 0.68 J/m², with a bare work function of 4.26 eV for Ti₂AlC and Al–O nearest across (its joined cell's furthest atom, of Al, moved 0.29 Å)"], "bonding": "shortest distance across 2.17 Å (Ti–O, the film's atom first); contacts within 1.17 times their covalent radii and 0.7 Å of both atoms' shortest: Ti–O 12.8 per nm² at 2.17–2.64 Å, Ti–Be 25.6 per nm² at 2.47–2.98 Å", "structure": {"cell_A": [[2.689, 4.366, 0.0], [-2.689, 4.366, 0.0], [0.0, 0.0, 43.2]], "symbols": "Be O Be O Be O Be O Be O Be O Be O Be O Be O Be O Be O Be O Be O Be O Be O Be O Be O Be O Be O Be O Be O Be O Be O Be O Be O Be O Be O Be O Al Ti C Ti Al Ti C Ti Al Ti C Ti Al Ti C Ti Al Ti C Ti Al Ti C Ti", "substrate_atoms": 56, "positions_from_the_learned_potential_A": [[-0.0, 8.59, 7.78], [-0.0, 7.11, 7.55], [1.34, 2.2, 8.19], [-1.35, 4.9, 8.25], [1.34, 4.35, 9.88], [1.34, 2.72, 9.85], [-0.0, 6.56, 10.6], [-0.0, 4.9, 10.6], [-0.0, 8.73, 12.16], [-0.0, 7.08, 12.16], [-1.34, 6.55, 12.93], [-1.34, 4.9, 12.93], [1.34, 4.37, 14.49], [1.34, 2.72, 14.49], [-0.0, 6.55, 15.26], [-0.0, 4.9, 15.26], [-0.0, 8.73, 16.82], [-0.0, 7.08, 16.82], [-1.34, 6.55, 17.59], [-1.34, 4.9, 17.59], [1.34, 4.37, 19.12], [1.33, 2.72, 19.16], [-0.0, 2.18, 19.89], [-0.0, 0.56, 19.92], [0.01, 0.04, 21.44], [-0.02, 7.13, 21.39], [-1.28, 6.51, 22.18], [-1.32, 4.91, 22.23], [-0.0, 4.23, 7.78], [-0.0, 2.74, 7.55], [-1.35, 2.2, 8.19], [1.34, 4.9, 8.25], [-1.34, 4.35, 9.88], [-1.35, 2.72, 9.85], [-0.0, 2.19, 10.6], [-0.0, 0.54, 10.6], [-0.0, 4.37, 12.16], [-0.0, 2.72, 12.16], [1.34, 6.55, 12.93], [1.34, 4.9, 12.93], [-1.34, 4.37, 14.49], [-1.34, 2.72, 14.49], [-0.0, 2.18, 15.26], [-0.0, 0.53, 15.26], [-0.0, 4.37, 16.82], [-0.0, 2.72, 16.82], [1.34, 6.55, 17.59], [1.34, 4.9, 17.59], [-1.34, 4.37, 19.12], [-1.34, 2.73, 19.16], [-0.01, 6.54, 19.85], [0.01, 4.89, 19.93], [0.01, 4.33, 21.48], [-0.01, 2.7, 21.58], [1.23, 6.53, 22.15], [1.36, 4.92, 22.31], [-1.06, 3.65, 35.65], [-0.14, 8.01, 33.4], [-1.92, 5.1, 32.23], [-1.02, 3.64, 31.06], [-0.1, 8.01, 28.8], [-1.02, 3.65, 26.53], [-1.93, 5.09, 25.35], [-0.13, 7.97, 24.19], [1.63, 5.1, 35.65], [-0.14, 5.1, 33.4], [0.77, 6.55, 32.23], [1.67, 5.1, 31.06], [-0.1, 5.1, 28.8], [1.67, 5.09, 26.54], [0.76, 6.55, 25.41], [-0.14, 5.14, 24.17], [-1.06, 6.56, 35.65], [-0.14, 2.19, 33.4], [0.77, 3.64, 32.23], [-1.02, 6.56, 31.06], [-0.1, 2.19, 28.8], [-1.02, 6.56, 26.53], [0.78, 3.66, 25.35], [-0.13, 2.2, 24.3]], "relaxed_positions_A": [[-0.0, 8.59, 7.78], [-0.0, 7.11, 7.55], [1.34, 2.2, 8.19], [-1.35, 4.9, 8.25], [1.34, 4.35, 9.88], [1.34, 2.72, 9.85], [-0.0, 6.56, 10.6], [0.0, 4.9, 10.6], [0.0, 8.73, 12.16], [0.0, 7.08, 12.16], [-1.34, 6.55, 12.93], [-1.34, 4.9, 12.93], [1.34, 4.37, 14.49], [1.34, 2.72, 14.49], [0.0, 6.55, 15.26], [0.0, 4.9, 15.26], [0.0, 8.73, 16.82], [0.0, 7.08, 16.82], [-1.34, 6.55, 17.59], [-1.34, 4.9, 17.59], [1.36, 4.37, 19.14], [1.35, 2.72, 19.13], [0.0, 2.19, 19.9], [0.0, 0.55, 19.93], [0.02, 0.05, 21.51], [-0.03, 7.14, 21.44], [-1.35, 6.51, 22.22], [-1.28, 4.92, 22.19], [-0.0, 4.23, 7.78], [-0.0, 2.74, 7.55], [-1.35, 2.2, 8.19], [1.34, 4.9, 8.25], [-1.34, 4.35, 9.88], [-1.35, 2.72, 9.85], [-0.0, 2.19, 10.6], [0.0, 0.54, 10.6], [0.0, 4.37, 12.16], [0.0, 2.72, 12.16], [1.34, 6.55, 12.93], [1.34, 4.9, 12.93], [-1.34, 4.37, 14.49], [-1.34, 2.72, 14.49], [0.0, 2.18, 15.26], [0.0, 0.53, 15.26], [0.0, 4.37, 16.82], [0.0, 2.72, 16.82], [1.34, 6.55, 17.59], [1.34, 4.9, 17.59], [-1.33, 4.38, 19.16], [-1.34, 2.73, 19.14], [-0.0, 6.56, 19.9], [0.03, 4.91, 19.93], [0.05, 4.37, 21.5], [-0.0, 2.73, 21.45], [1.28, 6.62, 22.19], [1.4, 4.97, 22.39], [-1.32, 3.39, 35.78], [-0.4, 7.76, 33.53], [-2.18, 4.85, 32.36], [-1.28, 3.39, 31.2], [-0.36, 7.76, 28.94], [-1.3, 3.4, 26.67], [-2.21, 4.84, 25.48], [-0.42, 7.73, 24.38], [1.37, 4.85, 35.78], [-0.4, 4.85, 33.53], [0.51, 6.3, 32.36], [1.41, 4.85, 31.2], [-0.36, 4.85, 28.94], [1.36, 4.84, 26.66], [0.47, 6.29, 25.51], [-0.5, 4.87, 24.22], [-1.32, 6.3, 35.78], [-0.4, 1.94, 33.53], [0.51, 3.39, 32.36], [-1.28, 6.3, 31.2], [-0.36, 1.94, 28.94], [-1.3, 6.3, 26.68], [0.47, 3.41, 25.48], [-0.41, 1.93, 24.42]], "largest_force_eV_per_A": 0.037}, "run_times": ["structure search with the learned potential PET-MAD and D3 (80 atoms): 154 s on 16 vCPUs (AMD EPYC).", "r²SCAN+rVV10 potentials and edges of a bulk crystal in our DFT code (4 atoms): 3 s on 16 vCPUs (AMD EPYC).", "HSE06 band edges of a bulk crystal in our DFT code (4 atoms): 4 s on 16 vCPUs (AMD EPYC).", "r²SCAN+rVV10 relaxation of a slab in our DFT code, 5 runs (24 to 80 atoms): 41 to 286 s each on 16 vCPUs (AMD EPYC, Intel Xeon).", "r²SCAN+rVV10 single point of a slab in our DFT code, 5 runs (24 to 80 atoms): 34 to 181 s each on 16 vCPUs (AMD EPYC, Intel Xeon)."]}